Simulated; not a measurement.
{"reaction": "SiCl3(CH2CH2CH3) + Si(O)(OSiH3)2 → SiCl(OSiH3)2(OSiCl2(CH2CH2CH3))", "site": "Si(O)(OSiH3)2 stands for a silanone, which is an Si=O. The surface is silica.", "what": "Addition across Si=O. It breaks Si–Cl, and makes Si–O and Si–Cl.", "about": "In area-selective deposition, unwanted growth often starts at a few sites or flaws of the surface that should stay bare. This is one first reaction at such a site, of a precursor, a fragment of one, an inhibitor, a co-reactant or a by-product. The second reactant is a small molecule that stands for one site of a surface, and its other groups only cap the bonds that would go on into the solid. It's free in the gas, so it lacks the solid's stiffness, crowding and neighbouring sites, and a cap that bends round and binds can set a value or a trend. Each molecule is taken as a monomer, though some dimerise, as many of Al's do. The entropies and rates are those of two free molecules, so they don't give a chance of sticking to a surface. The reaction was listed by rule, so the same pair may react faster in another way, and its molecules may never have been made. A complex may be held by a cap, and needn't be the lowest. Formulas show which atoms were joined at the start, and no multiple bonds.", "method": {"program": "PySCF 2.15.1, in Gaussian basis sets with density fitting. Elements beyond Kr have scalar-relativistic core potentials, and lighter ones no relativity.", "search": "The learned potential OrbMol-v2 searched each molecule's shapes, conformers and spins. It sought the path from random guesses with the bonds half made, and by drawing the free molecules together, and followed each saddle down on both sides. Isomers of one complex are taken to interconvert freely.", "structures": "The lowest few forms of each molecule and the lowest path's saddles were relaxed in ωB97X-D3(BJ), in def2-TZVP with def2-SVP on C and H. So were that path's intermediates, and the reactants' complex and the deepest one where the potential binds them by over 34 kJ/mol, in one whole spin. That functional also gave the harmonic vibrations (by finite differences), the dipoles, the Mayer bond orders and the Hirshfeld charges, whose free atoms are spherical, spin-restricted Hartree–Fock ones.", "energies": "Single points on those structures in def2-TZVPD, with no counterpoise correction. ωB97M-V is the main method, and each molecule has the spin that is lowest in it. Open shells are unrestricted, and so is a singlet saddle, pair's complex or molecule with a partly filled d shell, where ωB97X-D3(BJ) finds that lower. Those states were tested for stability only in that functional, from which the others start. The d⁰ molecules of Cr, Ru and Os were tested too, unless a doubt says otherwise, but are taken as open shells only where all four functionals prefer that by 8 kJ/mol or more, since exact exchange favours it. Other singlet molecules are restricted and untested. r²SCAN has no exact exchange, and usually puts barriers too low. Spin–orbit coupling is left out, but for the levels of free O, OH and halogen atoms, which are from separate first-order PBE0 runs in our DFT code.", "thermal_terms": "Ideal gases at 1 bar, of rigid rotors with unscaled harmonic vibrations, each in one conformer. The entropy of modes under about 100 cm⁻¹ is damped by Grimme's formula. All the methods share these terms.", "rates": "Transition-state theory from the free reactants over each saddle, with Eckart's tunnelling. That is in series with their meeting, as hard spheres 5 Å across, and with the products' parting, by detailed balance with such a meeting (or for a single product, with its falling apart at kT/h). They're forward rates, in the limit of high pressure, with any complex in a steady state. An error of 10 kJ/mol changes one eightfold at 300 °C. The shared entropies' error can be tenfold too, and isn't in the spread."}, "known_errors": ["Against measurements on small molecules, ωB97M-V missed three of our five marks. Its reaction enthalpies are off by 7 kJ/mol on average (8%) in 27 cases with no transition metal, which passed, and by 20 (24%) in 14 with one, which missed. Its 16 rates of abstraction are off threefold on average, which passed. Its 12 other rates are off twentyfold, and their changes between like cases by 106%, which missed. The worst are its only two of transition metals: Ti(NMe2)4 with NH3 is ten million times too slow, for no known reason, and Fe(CO)4 with H2, which changes spin, 20,000 times too fast. Its 20 activation energies are off by 7 kJ/mol (42%), which missed. In that order CCSD(T), which lacks that Ti case, is off by 6%, 16%, elevenfold, eightfold and 21%. Four more cases have no calculated rate. Nearly all the rates are of silanes and germanes, and none is of Mo, W, Ru, Rh or Ir, nor of an exchange between centres, a silylation, an addition to an oxo or a transfer of O.", "In 47 random cases with a rate, most of them small, a separate search from other random starts gave one over ten times higher in 1 (2%), by 300,000 times, and over ten times lower in 2.", "DFT refines only the potential's lowest saddle for a stage, unless that fails. ", "No site's model was checked against a measurement on a surface. So a small difference between two sites may be chance."], "molecules": {"SiCl3(CH2CH2CH3)": {"spin": "singlet", "reacting_bonds": ["Si–Cl 2.04 Å, order 1.20"], "charges_e": ["Si +0.36"], "dipole_D": 2.25, "symmetry_number": 1}, "Si(O)(OSiH3)2": {"spin": "singlet", "dipole_D": 2.97, "symmetry_number": 2}, "SiCl(OSiH3)2(OSiCl2(CH2CH2CH3))": {"spin": "singlet", "reacting_bonds": ["Si–O 1.62 Å, order 1.15", "Si–Cl 2.05 Å, order 1.14"], "charges_e": ["Si +0.43", "Si +0.56"], "dipole_D": 1.74, "symmetry_number": 1}}, "the_parted_bond_in_the_product": "Si–Cl 3.72 Å, order 0.00", "reaction_enthalpy_at_298_K_kJ_mol": {"ωB97M-V": -323.8, "PW6B95-D3(BJ)": -323.0, "PBE0-D3(BJ)": -323.9, "r²SCAN-D4": -318.8, "range": "5.1 kJ/mol, 2% of their mean size", "signs": "agree"}, "of_which_zero_point_kJ_mol": 8.0, "reaction_entropy_at_298_K_J_mol_K": -192.6, "ωB97M-V_reaction_free_energy_at_1_bar_kJ_mol": {"100 °C": -251.3, "200 °C": -231.3, "300 °C": -211.4, "400 °C": -191.7}, "paths": [{"whole_spin": "singlet", "tries": 88, "path": "The lowest found. A lower one may exist.", "stages": [{"no_barrier": "On the potential the free reactants can fall together into the product with no barrier. ωB97X-D3(BJ) single points at 19 places on that approach, from +5 to -337 kJ/mol over those molecules in their lowest spins, show none over 4 kJ/mol, though one between two of them wouldn't show, and that functional and basis tend to bind more than ωB97M-V does."}]}], "rates": {"no_saddle": "The methods enter only by the reaction's free energy, so their agreement says nothing of the rate's error.", "°C": [100, 200, 300, 400], "log10_rate_constant_cm3_per_molecule_and_s": {"hard spheres": [-9.6, -9.5, -9.5, -9.5]}, "ωB97M-V_log10_chance_per_collision": [0.0, 0.0, 0.0, 0.0], "ωB97M-V_limited_at_300_°C_by": "the reactants' meeting, so this is only a ceiling, and the need to line up can make the real rate far lower"}, "run_times": ["search over shapes, conformers and spins, with the learned potential OrbMol-v2, 2 runs (12 to 14 atoms): 45 to 47 s each on 4 vCPUs (AMD EPYC).", "ωB97X-D3(BJ) relaxations and vibrations, and single points in four functionals, in PySCF, 2 runs (12 to 14 atoms): 528 to 532 s each on 8 vCPUs (AMD EPYC).", "search over shapes, conformers and spins, with the learned potential OrbMol-v2 (26 atoms): 179 s on 16 vCPUs (AMD EPYC).", "ωB97X-D3(BJ) relaxations and vibrations, and single points in four functionals, in PySCF (26 atoms): 2,489 s on 32 vCPUs (Intel Xeon).", "search for a reaction's path, with the learned potential OrbMol-v2 (26 atoms): 853 s on 16 vCPUs (AMD EPYC).", "ωB97X-D3(BJ) single points along a path, in PySCF (26 atoms): 755 s on 32 vCPUs (AMD EPYC).", "ωB97X-D3(BJ) relaxation of a complex, its vibrations, and single points in four functionals, in PySCF (26 atoms): 5,829 s on 32 vCPUs (AMD EPYC)."]}